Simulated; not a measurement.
{"formula": "LiRh(IO3)4", "space_group": "P-1", "property": "orbital make-up of the electronic states", "method": {"name": "r²SCAN+rVV10, with Löwdin's projections of the states", "program": "our DFT code", "known_error": "In our tests on 61 crystals, our DFT code and VASP agreed within 0.05 eV on a centre and 1 point on a share nine times in ten, but another choice of orbitals often changes a share by 10 to 60% of itself, and typically moves a centre by 0.1 eV, or by 0.3 for an early metal's d and 0.7 for a metal's p."}, "notes": ["Our DFT code projects the states on free atoms' orbitals, made orthogonal by Löwdin's method, and our own script averages over energy, so counts and shares are approximate.", "A shell's centre is the mean energy of the middle 80% of its filled states, over all its element's atoms, and its marks are the means around their 10% and 90% points. Its count includes its share of the bonds, so a formally empty shell has one too.", "What a shell has below the lowest energy that is counted, as in the 2s bands of N, O and F, is left out, so its count can be short.", "Energies are from the valence-band top, and states are counted down to −12 eV. A shell may have gaps between its marks, so its centre is a mean and needn't be a level. Weight in a distant band can pull a mark far out, and the centre too.", "The shares of the highest filled and the lowest empty state are means over any states that are degenerate with them. Those within 0.3 eV can differ, since a flatter band nearby can outweigh that state.", "The rest of the states lies in shells that aren't named, such as most elements' outer s, or in no orbital, as between the atoms. Most metals' empty p shells aren't projected on, so their neighbours' counts and shares take in part of that weight.", "These states are calculated without spin–orbit coupling, which would split I 5p.", "The remaining notes are on the crystal's structure and ground state.", "In our tests on compounds of Rh, Ir, Pd, Pt or Au with oxygen or a halogen, the gap in r²SCAN+rVV10 was typically 30 to 50% narrower than HSE06's, which may itself be too wide."], "values": {"filled_shells": {"Rh 4d": {"electrons_per_atom": 7.2, "centre_eV": -2.05, "lower_mark_eV": -6.2, "upper_mark_eV": -0.1}, "I 5p": {"electrons_per_atom": 2.2, "centre_eV": -6.1, "lower_mark_eV": -7.7, "upper_mark_eV": -2.6}, "O 2p": {"electrons_per_atom": 4.8, "centre_eV": -3.56, "lower_mark_eV": -6.9, "upper_mark_eV": -1.7}}, "shares_within_0.3_eV_of_the_valence_band_top_percent": {"Rh 4d": 61, "O 2p": 34, "I 5p": 2, "the rest": 3}, "shares_within_0.3_eV_of_the_conduction_band_bottom_percent": {"Rh 4d": 41, "I 5p": 22, "O 2p": 22, "the rest": 14}, "shares_of_the_highest_filled_state_percent": {"Rh 4d": 60, "O 2p": 35, "I 5p": 1, "the rest": 3}, "shares_of_the_lowest_empty_state_percent": {"Rh 4d": 40, "I 5p": 26, "O 2p": 19, "the rest": 15}}, "structure": {"cell": {"a": 4.728, "b": 6.305, "c": 8.423, "alpha": 86.53, "beta": 89.66, "gamma": 88.88}, "sites": [["Li", "1a", 0, 0, 0], ["Rh", "1c", 0, 0.5, 0], ["I", "2i", 0.0078, 0.7894, 0.6598], ["I", "2i", 0.4939, 0.7217, 0.2544], ["O", "2i", 0.1521, 0.7525, 0.8664], ["O", "2i", 0.2044, 0.0341, 0.6141], ["O", "2i", 0.2523, 0.2712, 0.9126], ["O", "2i", 0.2526, 0.6085, 0.5691], ["O", "2i", 0.2604, 0.5093, 0.1871], ["O", "2i", 0.2904, 0.9482, 0.1785]], "relaxed_in": "r²SCAN+rVV10", "starting_structure": "a guess, made by putting other elements into another crystal's structure, and relaxing or resizing it with learned potentials"}, "ground_state": {"method": "r²SCAN+rVV10", "program": "our DFT code", "energy_above_hull_meV_per_atom": 0, "magnetic_order": "none"}, "run_times": {"this_property": ["Our DFT code, r²SCAN+rVV10 single point with density of states (18 atoms, 72 k-points, 756-point k-mesh for the density of states): 1.7 min on 16 vCPUs (Intel Xeon)."]}}